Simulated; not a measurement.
{"formula": "MgNi3Sn2", "space_group": "P6/mmm", "property": "plasma frequency and Fermi velocity", "method": {"name": "r²SCAN", "program": "The DFT code and BoltzTraP2 26.3.1", "known_error": "In our tests on 28 metals, its plasma frequencies missed the measured ones by 13% in the median and were mostly too high, most of all in the magnets Fe and FeSn, at 1.7 and 2.6 times the measured."}, "notes": ["BoltzTraP2 interpolated the bands from 171 irreducible k-points. The sums over the Fermi surface are at 300 K, without spin–orbit coupling. The plasma frequency is Drude's, unscreened. All electrons are taken to have one mean free path λ, which isn't calculated. Correlations that make electrons heavier are left out."], "structure": {"cell": {"a": 5.364, "c": 4.026}, "sites": [["Mg", "1a", 0, 0, 0], ["Ni", "3g", 0.5, 0, 0.5], ["Sn", "2c", "1/3", "2/3", 0]], "relaxed_in": "r²SCAN", "starting_structure": "a guess, made by putting other elements into a known structure and scaling its cell"}, "values": {"plasma_frequency_eV": 4.43, "rms_fermi_velocity_1e5_m_per_s": 4.38, "resistivity_times_mean_free_path_1e-16_ohm_m2": 12.6, "lowest_plasma_frequency_eV": 3.45, "highest_plasma_frequency_eV": 5.91, "resistivity_times_mean_free_path_along_best_axis_1e-16_ohm_m2": 8.24, "resistivity_times_mean_free_path_along_worst_axis_1e-16_ohm_m2": 17.0}, "ground_state": {"method": "r²SCAN", "program": "dft", "energy_above_hull_meV_per_atom": 234, "magnetic_order": "none"}, "notes_on_the_results": {"notes": ["The plasma frequency is 3.45 eV in the ab plane and 5.91 along c, with a root mean square of 4.43. On their own k-mesh, these sums have 0.65 states per eV and atom at the Fermi level.", "The resistivity times λ is 17.0 × 10⁻¹⁶ Ω m² in the ab plane and 8.24 along c, with a harmonic mean of 12.6."]}, "run_times": {"this_property": ["r²SCAN single point with band energies, 3 runs (6 atoms, 640 k-points): from 12 s (bands at 84 k-points) to 27 s (bands at 320 k-points) on 4 vCPUs (AMD EPYC), summing to 52 s.", "BoltzTraP2, band interpolation and Boltzmann transport, 2 runs (6 atoms, 5 bands): 6 s (84 irreducible k-points) and 7 s (171 irreducible k-points) on 4 vCPUs (AMD EPYC).", "Together these used 4.3 vCPU-minutes."]}}